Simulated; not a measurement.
{"series": "The wires of Ru2Al3 (Os2Al3 type) along [110]", "what_changes": "the diameter, and with it the cross-section's shape and any surplus element", "about": "These values are gathered from the members' own records, and the series may have further members that aren't given here. A pair of members is compared in the methods that have both. The methods disagree on it if two put it in opposite orders, each by more than any stated margin, and it's otherwise too close to tell if one is within that margin. Signs are counted likewise. A percentage is null where the mean size is within the margin. Agreement between methods doesn't show that they're right.", "quantities": [{"quantity": "the ballistic conductance per area along [110], in 1/(fΩ m²)", "methods_and_checks": [{"for": ["0.44 nm, of Al3Ru2", "0.77 nm, of Al9Ru6", "1.09 nm, of Al18Ru12"], "about": "Plane-wave DFT in VASP, for perfect, free-standing cuts through the crystal, relaxed in r²SCAN in their shortest repeat, and scaled to each other method's lattice. PBEsol+SOC has spin–orbit coupling. Sizes are nominal. The ballistic conductance counts the open channels at 300 K, and isn't a resistivity. It hasn't been checked against measurements."}, {"for": ["0.63 nm, of Al6Ru4", "1.21 nm, of Al22Ru15"], "about": "Plane-wave DFT in VASP, for perfect, free-standing cuts through the crystal, relaxed in r²SCAN in their shortest repeat, and scaled to each other method's lattice. Sizes are nominal. The ballistic conductance counts the open channels at 300 K, and isn't a resistivity. It hasn't been checked against measurements."}], "members": [{"member": "0.44 nm, of Al3Ru2", "note": "It has moments in r²SCAN, unlike the bulk in these runs. r²SCAN tends to overestimate a metal's moments, so they may be too large or spurious. The methods differ by over half on the largest moment, which is part of their spread. Its moments gain only 20 meV, on few k-points, and weren't checked on denser ones, which removed some such gains in other wires.", "r²SCAN": 0.532, "PBEsol": 0.986, "RPBE": 0.679, "PBEsol+SOC": 0.975}, {"member": "0.63 nm, of Al6Ru4", "note": "It has moments in r²SCAN, unlike the bulk in these runs. r²SCAN tends to overestimate a metal's moments, so they may be too large or spurious.", "r²SCAN": 0.72, "PBEsol": 1.2, "RPBE": 0.855}, {"member": "0.77 nm, of Al9Ru6", "r²SCAN": 0.692, "PBEsol": 0.822, "RPBE": 0.802, "PBEsol+SOC": 0.729}, {"member": "1.09 nm, of Al18Ru12", "note": "It has moments in r²SCAN, unlike the bulk in these runs. r²SCAN tends to overestimate a metal's moments, so they may be too large or spurious. The methods differ by over half on the largest moment, which is part of their spread. Its moments gain only 5 meV, on few k-points, and weren't checked on denser ones, which removed some such gains in other wires.", "r²SCAN": 0.419, "PBEsol": 0.422, "RPBE": 0.403, "PBEsol+SOC": 0.414}, {"member": "1.21 nm, of Al22Ru15", "note": "It has moments in r²SCAN, unlike the bulk in these runs. r²SCAN tends to overestimate a metal's moments, so they may be too large or spurious. The methods differ by over half on the largest moment, which is part of their spread.", "r²SCAN": 0.354, "PBEsol": 0.353, "RPBE": 0.349}], "agreement": {"margin": 0.02, "all methods": {"on_each_member's_sign": {"agree": 5, "disagree": 0}, "on_each_pair's_order": {"agree": 9, "disagree": 1}}, "PBEsol against r²SCAN": {"on_each_member's_sign": {"agree": 5, "disagree": 0}, "on_each_pair's_order": {"agree": 9, "disagree": 1}, "mean_difference": 0.213, "mean_absolute_difference_as_percent_of_the_mean_size": 39.3, "mean_absolute_difference_in_changes_between_members_as_percent_of_their_mean_size": 140.6}, "RPBE against r²SCAN": {"on_each_member's_sign": {"agree": 5, "disagree": 0}, "on_each_pair's_order": {"agree": 10, "disagree": 0}, "mean_difference": 0.0742, "mean_absolute_difference_as_percent_of_the_mean_size": 15.2, "mean_absolute_difference_in_changes_between_members_as_percent_of_their_mean_size": 46.4}, "PBEsol+SOC against r²SCAN": {"on_each_member's_sign": {"agree": 3, "disagree": 0}, "on_each_pair's_order": {"agree": 2, "disagree": 1}, "mean_difference": 0.158, "mean_absolute_difference_as_percent_of_the_mean_size": 29.5, "mean_absolute_difference_in_changes_between_members_as_percent_of_their_mean_size": 164.1}}}, {"quantity": "the excess energy over the bulk and any surplus element, for the nominal surface, in J/m²", "methods_and_checks": [{"for": ["0.44 nm, of Al3Ru2", "0.77 nm, of Al9Ru6", "1.09 nm, of Al18Ru12"], "about": "Plane-wave DFT in VASP, for perfect, free-standing cuts through the crystal, relaxed in r²SCAN in their shortest repeat, and scaled to each other method's lattice. PBEsol+SOC has spin–orbit coupling. Sizes are nominal. The ballistic conductance counts the open channels at 300 K, and isn't a resistivity. It hasn't been checked against measurements."}, {"for": ["0.63 nm, of Al6Ru4", "1.21 nm, of Al22Ru15"], "about": "Plane-wave DFT in VASP, for perfect, free-standing cuts through the crystal, relaxed in r²SCAN in their shortest repeat, and scaled to each other method's lattice. Sizes are nominal. The ballistic conductance counts the open channels at 300 K, and isn't a resistivity. It hasn't been checked against measurements."}], "members": [{"member": "0.44 nm, of Al3Ru2", "note": "It has moments in r²SCAN, unlike the bulk in these runs. r²SCAN tends to overestimate a metal's moments, so they may be too large or spurious. The methods differ by over half on the largest moment, which is part of their spread. Its moments gain only 20 meV, on few k-points, and weren't checked on denser ones, which removed some such gains in other wires.", "r²SCAN": 2.59, "PBEsol": 2.65, "RPBE": 2.16}, {"member": "0.63 nm, of Al6Ru4", "note": "It has moments in r²SCAN, unlike the bulk in these runs. r²SCAN tends to overestimate a metal's moments, so they may be too large or spurious.", "r²SCAN": 2.55, "PBEsol": 2.61, "RPBE": 2.15}, {"member": "0.77 nm, of Al9Ru6", "r²SCAN": 2.29, "PBEsol": 2.34, "RPBE": 1.93}, {"member": "1.09 nm, of Al18Ru12", "note": "It has moments in r²SCAN, unlike the bulk in these runs. r²SCAN tends to overestimate a metal's moments, so they may be too large or spurious. The methods differ by over half on the largest moment, which is part of their spread. Its moments gain only 5 meV, on few k-points, and weren't checked on denser ones, which removed some such gains in other wires.", "r²SCAN": 2.59, "PBEsol": 2.64, "RPBE": 2.16}, {"member": "1.21 nm, of Al22Ru15", "note": "It has moments in r²SCAN, unlike the bulk in these runs. r²SCAN tends to overestimate a metal's moments, so they may be too large or spurious. The methods differ by over half on the largest moment, which is part of their spread.", "r²SCAN": 2.39, "PBEsol": 2.46, "RPBE": 2.01}], "agreement": {"margin": 0.03, "all methods": {"on_each_member's_sign": {"agree": 5, "disagree": 0}, "on_each_pair's_order": {"agree": 7, "disagree": 0, "too_close_to_tell": 3}}, "PBEsol against r²SCAN": {"on_each_member's_sign": {"agree": 5, "disagree": 0}, "on_each_pair's_order": {"agree": 8, "disagree": 0, "too_close_to_tell": 2}, "mean_difference": 0.058, "mean_absolute_difference_as_percent_of_the_mean_size": 2.3, "mean_absolute_difference_in_changes_between_members_as_percent_of_their_mean_size": 6.2}, "RPBE against r²SCAN": {"on_each_member's_sign": {"agree": 5, "disagree": 0}, "on_each_pair's_order": {"agree": 7, "disagree": 0, "too_close_to_tell": 3}, "mean_difference": -0.4, "mean_absolute_difference_as_percent_of_the_mean_size": 16.1, "mean_absolute_difference_in_changes_between_members_as_percent_of_their_mean_size": 23.7}}}]}